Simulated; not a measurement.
{"formula": "HgPdCl6", "space_group": "P-31c", "property": "Bader charges", "method": {"name": "r²SCAN+rVV10, with Bader's analysis of the density", "program": "our DFT code", "known_error": "In our tests on over 100 crystals, our DFT code's and VASP's mean charges of an element differed by 0.01 e in the median, and by about 0.3 e at most, in perchlorates, where our DFT code's match a calculation with all the electrons."}, "notes": ["A Bader charge is not an oxidation state: in a salt it's usually smaller, and in an alloy it also counts how the atoms share the space.", "Our own script averages the atoms' charges, and gives any maximum of the density on a bond between two like atoms of a non-metal or metalloid to those atoms.", "The values leave out spin–orbit coupling.", "The remaining notes are on the crystal's structure and ground state.", "In our tests on compounds of Rh, Ir, Pd, Pt or Au with oxygen or a halogen, the gap in r²SCAN+rVV10 was typically 30 to 50% narrower than HSE06's, which may itself be too wide."], "caution": "The crystal's structure or ground state is in some doubt; see the notes after the results.", "structure": {"cell": {"a": 6.429, "c": 11.168}, "sites": [["Hg", "2a", 0, 0, 0.25], ["Pd", "2c", "1/3", "2/3", 0.25], ["Cl", "12i", 0.0392, 0.3744, 0.1275]], "relaxed_in": "r²SCAN+rVV10", "starting_structure": "a guess, made by putting other elements into another crystal's structure, and relaxing or resizing it with learned potentials"}, "values": {"mean_charges_e": {"Hg": 0.95, "Pd": 1.04, "Cl": -0.33}, "mean_basin_volumes_Å3": {"Hg": 20.1, "Pd": 12.6, "Cl": 27.8}}, "ground_state": {"method": "r²SCAN+rVV10", "program": "our DFT code", "energy_above_hull_meV_per_atom": 6, "magnetic_order": "none"}, "notes_on_the_results": {"notes": ["The remaining notes are on the crystal's structure and ground state.", "The crystal's relaxation began in space group C2/c with 16 atoms in the primitive cell, and ended within 0.03 Å of the higher symmetry of space group P-31c.", "The crystal lies 6 meV per atom above another structure of this formula, one from our own calculations in space group P4_2/m."]}, "run_times": {"this_property": ["Our DFT code, r²SCAN+rVV10 single point with Bader charges (16 atoms, 108 k-points): 8 s on 16 vCPUs (AMD EPYC)."]}}